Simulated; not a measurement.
{"material": "P4₂/mnm ZnF₂(100) on P2₁/m ZrS₃(001)", "family": "junctions of semiconductors and insulators", "design": {"substrate": "ZrS3", "film": "ZnF2", "fit": 1}, "method": "One abrupt interface between two stoichiometric slabs in vacuum, at 0 K, with the film strained to the substrate. Indices are on the axes of each space group's standard setting. Each crystal was relaxed beforehand in r²SCAN+rVV10 in VASP. The learned potential PET-MAD ranked its faces and endings, and with D3 chose the arrangement, and but for magnetic metals and some other magnets set the film's thinning and inner displacements and each slab's far face, which DFT holds as they are. r²SCAN+rVV10 in our DFT code (PAW, 480 eV, dipole correction) relaxed up to 6 Å on each side of the interface, and the same atoms of each slab alone, for up to three pairs of endings. The values are those of the pair with the highest work of separation less the cost of its two cuts, which is the potential's less what the bare slabs gain in DFT. Band edges are those of the unstrained bulk crystals in HSE06, plus any spin–orbit shift from r²SCAN in VASP, lined up by the atoms' potentials in each slab's middle, and followed to the interface along any field there.", "check_against_measurements": {"summary": "The valence offsets were compared with published measurements on 103 pairs, whatever face was measured, and the conduction offsets on 40, many of them derived from measured gaps. They were 0.91 and 0.93 eV off (root mean square). Half of the valence offsets were within 0.38 eV, but 19 missed by over 1 eV, and the worst by 3.9 eV. Sorted afterwards, those with a face that is said to be made neutral by a partly filled plane, or with a warning of a field, did no better than predicting no change, and those with a gap of over 6 eV were about 1.2 eV off. The work and the dipole are unchecked. About a fifth of the library was added after this comparison: most of its magnets, ordered alloys and semimetals, every crystal of over 24 atoms, and those with Pr, Nd or a noble gas.", "properties": {"valence offset": {"bar": "missed, with a mean error in a change of 0.92 eV, against a bar of 0.35 and 1.76 for predicting no change", "least_change_taken_as_resolved": "0.95 eV"}, "conduction offset": {"bar": "missed, with a mean error in a change of 0.70 eV, against a bar of 0.35 and 1.42 for predicting no change", "least_change_taken_as_resolved": "0.95 eV"}}}, "warnings": ["Nothing tests how far the two crystals would react in time, or whether this interface could be grown. Other faces, endings or oxygen contents can give very different values."], "substrate": {"formula": "ZrS3", "space_group": "P2_1/m", "lattice_lengths_A": [5.143, 3.637, 9.022], "face": "(001)", "cells_in_the_ending": 1, "outer_planes_before_relaxing": "S₂, Zr at 1.6 Å, S at 2.5 Å", "on_the_relaxed_bare_face": "each element's outermost atom lies at a depth of 0.0 Å for S and 1.6 Å for Zr", "hse06_gap_eV": 1.97, "r2scan_rvv10_gap_without_spin_orbit_coupling_eV": 1.43, "spin_orbit_coupling_included": true, "bare_ionisation_energy_eV": 6.6, "bare_electron_affinity_eV": 4.64}, "film": {"formula": "ZnF2", "space_group": "P4_2/mnm", "lattice_lengths_A": [4.683, 4.683, 3.132], "face": "(100)", "cells_in_the_ending": 1, "outer_planes_before_relaxing": "F, Zn at 0.9 Å, F at 1.8 Å, F at 2.3 Å", "on_the_relaxed_bare_face": "each element's outermost atom lies at a depth of 0.0 Å for F and 0.9 Å for Zn", "note": "The lattice lengths are the unstrained crystal's, and the bare levels the strained film's.", "hse06_gap_eV": 6.15, "r2scan_rvv10_gap_without_spin_orbit_coupling_eV": 4.2, "spin_orbit_coupling_included": true, "bare_ionisation_energy_eV": 10.27, "bare_electron_affinity_eV": 4.12}, "fit": "4 cells of ZnF₂(100) on 3 of ZrS₃(001), with [001] along [1-10], in 56.1 Å² and 168 atoms; the film is strained by +0.5% and −4.9% in the plane and +3.3% along its normal", "values": {"valence_offset_eV": -3.37, "conduction_offset_eV": 0.82, "work_of_separation_J_per_m2": 0.22, "shortest_distance_across_A": 3.07, "interface_dipole_eV": 0.3, "alignment": "straddling (type I), with the lower conduction edge in ZrS₃ and the higher valence edge in ZrS₃"}, "standard_errors": {}, "definitions": {"valence_offset_eV": "The film's valence edge less the substrate's.", "conduction_offset_eV": "The film's conduction edge less the substrate's.", "work_of_separation_J_per_m2": "The energy to part the interface into two relaxed slabs, with the film still strained.", "shortest_distance_across_A": "The shortest distance between an atom of the substrate and one of the film.", "interface_dipole_eV": "How far joining raises the film's levels against the substrate's, from where a common vacuum level puts them."}, "search": ["the learned potential PET-MAD, with D3's dispersion, relaxed 32 placings, and has a work of separation of 0.25 J/m² for this one", "ZrS₃ ends, before relaxing and in one cell of its face, in S₂, Zr at 1.6 Å, S at 2.5 Å", "ZnF₂ ends, before relaxing and in one cell of its face, in F, Zn at 0.9 Å, F at 1.8 Å, F at 2.3 Å"], "other_endings": [], "bonding": "shortest distance across 3.07 Å (F–S, the film's atom first); contacts within 1.17 times their covalent radii and 0.7 Å of both atoms' shortest: none", "structure": {"cell_A": [[3.637, 5.143, 0.0], [-7.273, 5.143, 0.0], [0.0, 0.0, 60.48]], "symbols": "S S Zr S S Zr S S S S Zr S S Zr S S S S Zr S S Zr S S S S Zr S S Zr S S S S Zr S S Zr S S S S Zr S S Zr S S S S Zr S S Zr S S S S Zr S S Zr S S S S Zr S S Zr S S F Zn F F Zn F F Zn F F Zn F F Zn F F Zn F F Zn F F Zn F F Zn F F Zn F F Zn F F Zn F F Zn F F Zn F F Zn F F Zn F F Zn F F Zn F F Zn F F Zn F F Zn F F Zn F F Zn F F Zn F F Zn F F Zn F F Zn F F Zn F F Zn F F Zn F F Zn F F Zn F", "substrate_atoms": 72, "positions_from_the_learned_potential_A": [[-6.36, 5.06, 7.55], [-2.73, 7.12, 7.56], [-0.91, 6.09, 9.13], [-4.55, 3.52, 10.04], [-2.73, 6.08, 10.99], [-2.73, 8.66, 11.91], [-0.91, 7.62, 13.46], [-4.55, 4.54, 13.48], [-2.73, 6.23, 16.5], [-2.73, 8.29, 16.52], [-0.91, 7.25, 18.08], [-4.55, 4.68, 18.98], [-2.73, 7.25, 19.95], [-6.36, 4.68, 20.85], [-4.55, 3.64, 22.41], [-0.91, 5.7, 22.43], [-2.73, 7.39, 25.45], [-2.73, 9.46, 25.47], [-4.55, 3.27, 27.03], [-0.9, 5.85, 27.93], [-2.73, 8.42, 28.89], [-2.72, 5.84, 29.79], [-4.54, 4.81, 31.35], [-0.93, 6.88, 31.35], [0.91, 5.06, 7.55], [0.9, 1.98, 7.56], [-4.55, 6.09, 9.13], [-4.55, 8.66, 10.04], [-6.37, 6.08, 10.99], [0.91, 3.52, 11.91], [-4.55, 7.62, 13.46], [2.73, 4.54, 13.48], [-6.36, 6.23, 16.5], [0.91, 3.15, 16.52], [-4.55, 7.25, 18.08], [2.73, 4.68, 18.98], [0.91, 2.11, 19.95], [0.91, 4.68, 20.85], [-4.55, 8.78, 22.41], [-4.55, 5.7, 22.43], [0.91, 2.25, 25.45], [0.91, 4.31, 25.47], [-4.55, 8.42, 27.03], [-4.55, 5.85, 27.93], [0.91, 3.27, 28.89], [-6.36, 5.84, 29.81], [2.72, 4.8, 31.36], [-4.53, 6.88, 31.34], [-2.73, 5.06, 7.55], [-2.73, 1.98, 7.56], [-0.91, 0.95, 9.13], [-0.91, 3.52, 10.04], [0.91, 6.08, 10.99], [-2.73, 3.52, 11.91], [-0.91, 2.47, 13.46], [-0.91, 4.54, 13.48], [0.91, 6.23, 16.5], [-2.73, 3.15, 16.52], [-0.91, 2.11, 18.08], [-0.91, 4.68, 18.98], [-2.73, 2.11, 19.95], [-2.73, 4.68, 20.85], [-0.91, 3.64, 22.41], [2.73, 5.7, 22.43], [-2.73, 2.25, 25.45], [-2.73, 4.31, 25.47], [-0.91, 3.27, 27.03], [-0.91, 0.7, 27.94], [-2.72, 3.27, 28.89], [0.91, 5.85, 29.82], [-0.91, 4.82, 31.35], [-0.9, 1.73, 31.39], [-2.52, 5.94, 52.93], [-1.11, 6.87, 51.98], [-1.14, 4.96, 51.13], [-2.08, 7.56, 50.39], [-3.8, 6.85, 49.54], [-0.03, 6.1, 48.65], [-2.75, 6.1, 48.01], [-1.08, 6.85, 47.12], [-1.27, 5.06, 46.17], [-2.18, 7.63, 45.65], [-3.8, 6.85, 44.7], [0.02, 6.07, 43.75], [-2.7, 6.06, 43.23], [-1.08, 6.85, 42.28], [-1.27, 5.06, 41.33], [-2.18, 7.63, 40.81], [-3.8, 6.85, 39.86], [-0.02, 6.1, 38.95], [-2.76, 6.11, 38.31], [-1.08, 6.85, 37.46], [-1.18, 5.0, 36.57], [-2.04, 7.53, 35.84], [-3.85, 6.86, 35.02], [0.3, 5.91, 34.0], [1.12, 3.37, 52.93], [2.53, 4.3, 51.98], [-4.77, 7.54, 51.13], [1.55, 4.99, 50.39], [-0.16, 4.27, 49.54], [-3.66, 8.68, 48.65], [0.89, 3.53, 48.01], [2.56, 4.28, 47.12], [-4.9, 7.63, 46.17], [1.46, 5.06, 45.65], [-0.17, 4.28, 44.7], [-3.61, 8.64, 43.75], [0.93, 3.49, 43.23], [2.56, 4.28, 42.28], [-4.9, 7.63, 41.33], [1.46, 5.06, 40.81], [-0.17, 4.28, 39.86], [-3.65, 8.67, 38.96], [0.87, 3.54, 38.31], [2.56, 4.28, 37.46], [-4.81, 7.57, 36.59], [1.6, 4.96, 35.86], [-0.18, 4.31, 35.02], [-3.4, 8.46, 34.01], [-4.34, 3.37, 52.93], [-2.93, 4.3, 51.98], [-2.95, 2.39, 51.13], [-3.9, 4.99, 50.39], [-5.62, 4.27, 49.54], [-1.84, 3.53, 48.65], [-4.57, 3.53, 48.01], [-2.9, 4.28, 47.12], [-3.08, 2.49, 46.17], [-3.99, 5.06, 45.65], [-5.62, 4.28, 44.7], [-1.8, 3.49, 43.75], [-4.52, 3.49, 43.23], [-2.9, 4.28, 42.28], [-3.08, 2.49, 41.33], [-3.99, 5.06, 40.81], [-5.62, 4.28, 39.86], [-1.84, 3.53, 38.95], [-4.58, 3.55, 38.31], [-2.89, 4.28, 37.44], [-3.0, 2.42, 36.57], [-3.85, 4.95, 35.81], [-5.66, 4.28, 35.02], [-1.64, 3.42, 34.09], [-0.7, 0.8, 52.93], [0.71, 1.73, 51.98], [-6.59, 4.96, 51.13], [-0.27, 2.42, 50.39], [-1.98, 1.7, 49.54], [-5.48, 6.1, 48.65], [-0.93, 0.96, 48.01], [0.74, 1.7, 47.12], [-6.72, 5.06, 46.17], [-0.36, 2.49, 45.65], [-1.99, 1.71, 44.7], [-5.43, 6.07, 43.75], [-0.89, 0.92, 43.23], [0.74, 1.7, 42.28], [-6.72, 5.06, 41.33], [-0.36, 2.49, 40.81], [-1.99, 1.71, 39.86], [-5.47, 6.1, 38.96], [-0.94, 0.97, 38.31], [0.75, 1.7, 37.45], [-6.64, 4.99, 36.58], [-0.21, 2.39, 35.83], [-1.99, 1.73, 35.02], [-5.35, 5.98, 34.12]], "relaxed_positions_A": [[-6.36, 5.06, 7.55], [-2.73, 7.12, 7.56], [-0.91, 6.09, 9.13], [-4.55, 3.52, 10.04], [-2.73, 6.08, 10.99], [-2.73, 8.66, 11.91], [-0.91, 7.62, 13.46], [-4.55, 4.54, 13.48], [-2.73, 6.23, 16.5], [-2.73, 8.29, 16.52], [-0.91, 7.25, 18.08], [-4.55, 4.68, 18.98], [-2.73, 7.25, 19.95], [-6.36, 4.68, 20.85], [-4.55, 3.64, 22.41], [-0.91, 5.7, 22.43], [-2.73, 7.39, 25.45], [-2.73, 9.46, 25.47], [-4.55, 3.27, 27.03], [-0.91, 5.85, 27.92], [-2.73, 8.42, 28.9], [-2.73, 5.84, 29.79], [-4.54, 4.81, 31.38], [-0.93, 6.88, 31.36], [0.91, 5.06, 7.55], [0.9, 1.98, 7.56], [-4.55, 6.09, 9.13], [-4.55, 8.66, 10.04], [-6.37, 6.08, 10.99], [0.91, 3.52, 11.91], [-4.55, 7.62, 13.46], [2.73, 4.54, 13.48], [-6.36, 6.23, 16.5], [0.91, 3.15, 16.52], [-4.55, 7.25, 18.08], [2.73, 4.68, 18.98], [0.91, 2.11, 19.95], [0.91, 4.68, 20.85], [-4.55, 8.78, 22.41], [-4.55, 5.7, 22.43], [0.91, 2.25, 25.45], [0.91, 4.31, 25.47], [-4.55, 8.42, 27.03], [-4.56, 5.84, 27.93], [0.91, 3.27, 28.9], [-6.37, 5.84, 29.81], [2.72, 4.8, 31.36], [-4.54, 6.88, 31.35], [-2.73, 5.06, 7.55], [-2.73, 1.98, 7.56], [-0.91, 0.95, 9.13], [-0.91, 3.52, 10.04], [0.91, 6.08, 10.99], [-2.73, 3.52, 11.91], [-0.91, 2.47, 13.46], [-0.91, 4.54, 13.48], [0.91, 6.23, 16.5], [-2.73, 3.15, 16.52], [-0.91, 2.11, 18.08], [-0.91, 4.68, 18.98], [-2.73, 2.11, 19.95], [-2.73, 4.68, 20.85], [-0.91, 3.64, 22.41], [2.73, 5.7, 22.43], [-2.73, 2.25, 25.45], [-2.73, 4.31, 25.47], [-0.91, 3.27, 27.03], [-0.91, 0.7, 27.94], [-2.73, 3.27, 28.9], [0.91, 5.85, 29.8], [-0.91, 4.81, 31.35], [-0.91, 1.73, 31.41], [-2.51, 5.94, 52.88], [-1.1, 6.87, 51.93], [-1.13, 4.96, 51.08], [-2.07, 7.56, 50.34], [-3.79, 6.84, 49.49], [-0.02, 6.1, 48.6], [-2.74, 6.1, 47.97], [-1.07, 6.85, 47.07], [-1.25, 5.06, 46.13], [-2.16, 7.63, 45.6], [-3.79, 6.85, 44.65], [0.03, 6.07, 43.71], [-2.69, 6.06, 43.19], [-1.07, 6.85, 42.24], [-1.25, 5.06, 41.29], [-2.16, 7.63, 40.76], [-3.79, 6.85, 39.82], [-0.02, 6.11, 38.94], [-2.76, 6.11, 38.28], [-1.06, 6.85, 37.42], [-1.14, 4.98, 36.59], [-2.01, 7.51, 35.81], [-3.85, 6.87, 34.99], [0.25, 5.95, 34.05], [1.13, 3.37, 52.88], [2.54, 4.3, 51.93], [-4.76, 7.53, 51.08], [1.56, 4.99, 50.34], [-0.15, 4.27, 49.49], [-3.65, 8.68, 48.6], [0.9, 3.53, 47.97], [2.57, 4.27, 47.07], [-4.89, 7.63, 46.13], [1.47, 5.06, 45.6], [-0.16, 4.28, 44.65], [-3.6, 8.64, 43.71], [0.94, 3.49, 43.19], [2.57, 4.27, 42.24], [-4.89, 7.63, 41.29], [1.47, 5.06, 40.76], [-0.16, 4.28, 39.82], [-3.66, 8.68, 38.95], [0.88, 3.53, 38.28], [2.57, 4.27, 37.42], [-4.77, 7.55, 36.6], [1.64, 4.94, 35.81], [-0.18, 4.31, 34.99], [-3.41, 8.5, 34.03], [-4.33, 3.37, 52.88], [-2.92, 4.3, 51.93], [-2.94, 2.39, 51.08], [-3.89, 4.99, 50.34], [-5.61, 4.27, 49.49], [-1.83, 3.53, 48.6], [-4.56, 3.53, 47.97], [-2.88, 4.27, 47.07], [-3.07, 2.48, 46.13], [-3.98, 5.06, 45.6], [-5.61, 4.28, 44.65], [-1.79, 3.49, 43.71], [-4.51, 3.49, 43.19], [-2.88, 4.27, 42.24], [-3.07, 2.48, 41.29], [-3.98, 5.06, 40.76], [-5.61, 4.28, 39.82], [-1.84, 3.54, 38.94], [-4.57, 3.55, 38.28], [-2.87, 4.27, 37.39], [-2.96, 2.4, 36.58], [-3.82, 4.94, 35.77], [-5.65, 4.29, 34.99], [-1.68, 3.44, 34.12], [-0.69, 0.8, 52.88], [0.72, 1.73, 51.93], [-6.58, 4.96, 51.08], [-0.26, 2.42, 50.34], [-1.97, 1.7, 49.49], [-5.47, 6.1, 48.6], [-0.92, 0.96, 47.97], [0.75, 1.7, 47.07], [-6.71, 5.06, 46.13], [-0.35, 2.49, 45.6], [-1.98, 1.7, 44.65], [-5.42, 6.07, 43.71], [-0.88, 0.92, 43.19], [0.75, 1.7, 42.24], [-6.71, 5.06, 41.29], [-0.35, 2.49, 40.76], [-1.98, 1.7, 39.82], [-5.48, 6.11, 38.94], [-0.93, 0.97, 38.28], [0.76, 1.7, 37.4], [-6.6, 4.96, 36.6], [-0.18, 2.38, 35.79], [-1.98, 1.74, 34.99], [-5.39, 6.02, 34.17]], "largest_force_eV_per_A": 0.037}, "run_times": ["structure search with the learned potential PET-MAD and D3 (168 atoms): 320 s on 16 vCPUs (Intel Xeon).", "r²SCAN+rVV10 potentials and edges of a bulk crystal in our DFT code, 2 runs (6 to 8 atoms): 5 to 8 s each on 16 vCPUs (AMD EPYC).", "HSE06 band edges of a bulk crystal in our DFT code, 2 runs (6 to 8 atoms): 7 to 9 s each on 16 vCPUs (AMD EPYC).", "r²SCAN+rVV10 relaxation of a slab in our DFT code, 3 runs (72 to 168 atoms): 37 to 417 s each on 16 vCPUs (AMD EPYC, Intel Xeon).", "r²SCAN+rVV10 single point of a slab in our DFT code, 3 runs (72 to 168 atoms): 48 to 179 s each on 16 vCPUs (AMD EPYC, Intel Xeon)."]}